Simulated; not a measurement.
{"material": "Pm-3n Nb₃Te(110) on I-42d CuInTe₂(110)", "family": "metals on semiconductors and insulators", "design": {"substrate": "CuInTe2", "film": "Nb3Te", "fit": 1}, "method": "One abrupt interface between two stoichiometric slabs in vacuum, at 0 K, with the film strained to the substrate. Indices are on the axes of each space group's standard setting. Each crystal was relaxed beforehand in r²SCAN+rVV10 in VASP. The learned potential PET-MAD ranked its faces and endings, and with D3 chose the arrangement, and but for magnetic metals and some other magnets set the film's thinning and inner displacements and each slab's far face, which DFT holds as they are. r²SCAN+rVV10 in our DFT code (PAW, 480 eV, dipole correction) relaxed up to 6 Å on each side of the interface, and the same atoms of each slab alone, for up to three pairs of endings. The values are those of the pair with the highest work of separation less the cost of its two cuts, which is the potential's less what the bare slabs gain in DFT. Band edges are those of the unstrained bulk crystals in HSE06, plus any spin–orbit shift from r²SCAN in VASP, lined up by the atoms' potentials in each slab's middle, and followed to the interface along any field there.", "check_against_measurements": {"summary": "The barriers were compared with published measurements on 249 pairs, whatever face was measured and with a pair's two barriers related by its measured gap, and were 0.45 eV off for electrons and 0.53 for holes (root mean square), with the largest misses on wide gaps. Their differences between two substrates under one metal beat predicting none, though for electrons only narrowly without the gaps of over 5 eV, but those between two metals on one substrate didn't: they were 0.44 eV off against 0.38, though 70% of those measured at 0.2 eV or more had the right sign. The works were compared with those of 62 pairs, mostly from liquid drops on ceramics or glass and then raised by 28% (the median by which the solid metals' calculated surface energies exceed their liquids' measured surface tensions), and were 0.76 J/m² too high on average, most of all on nitrides, SiC and diamond, and their differences were worse than predicting none (1.04 against 0.54 J/m²). The dipole is unchecked. Where two metals' barriers were calculated to differ by 0.65 eV or more, the measured difference was typically a third of that, so a ranking of metals is the calculation's, and may not hold in real contacts. The 25 electron barriers that were calculated at 0.6 eV or less, with 1.5 eV or more for holes, were 0.5 eV too low on average. About a fifth of the library was added after this comparison: most of its magnets, ordered alloys and semimetals, every crystal of over 24 atoms, and those with Pr, Nd or a noble gas. Eleven electron barriers with those metals, seven of them Cr's, were then 0.77 eV off, or 0.43 without Cr on BN, which was 2.2 eV too low. Three more were stopped unfinished.", "properties": {"electron barrier": {"bar": "missed, with an error in a change of substrate of 0.63 eV, against a bar of 0.40 and 1.31 for predicting no change", "least_change_taken_as_resolved": "0.65 eV"}, "hole barrier": {"bar": "missed, with an error in a change of substrate of 0.80 eV, against a bar of 0.40 and 1.71 for predicting no change", "least_change_taken_as_resolved": "0.8 eV"}}, "failed": {"a barrier's change between two metals on one substrate": "an error of 0.44 eV, against a bar of 0.40 and 0.38 for predicting no change", "work of separation": "an error in a change of 1.04 J/m², against a bar of 0.45 and 0.54 for predicting no change"}}, "known_limit": "Against measurements of liquid metals on crystals with a gap, this method's works of separation did worse than predicting no change. They are those of ideal, clean faces, and can be many times the measured ones, above all on diamond, SiC and nitrides. Our DFT code often warns that a k-mesh, which is shifted off Γ, lacks the crystal's symmetry. For 107 bulk crystals with that warning, the HSE06 gaps were within 0.1 eV of VASP's. Its effect on the slabs is untested.", "warnings": ["Nothing tests how far the two crystals would react in time, or whether this interface could be grown. Other faces, endings or oxygen contents can give very different values."], "caution": "Some of these results are doubtful; see the notes after them.", "substrate": {"formula": "CuInTe2", "space_group": "I-42d", "lattice_lengths_A": [6.209, 6.209, 12.407], "face": "(110)", "cells_in_the_ending": 1, "outer_planes_before_relaxing": "CuInTe, Te at 0.3 Å, CuInTe at 2.3 Å, Te at 2.5 Å", "on_the_relaxed_bare_face": "each element's outermost atom lies at a depth of 0.0 Å for Te, 0.8 Å for In and 0.9 Å for Cu", "hse06_gap_eV": 0.83, "r2scan_rvv10_gap_without_spin_orbit_coupling_eV": 0.46, "spin_orbit_coupling_included": true, "bare_ionisation_energy_eV": 4.99, "bare_electron_affinity_eV": 4.16}, "film": {"formula": "Nb3Te", "space_group": "Pm-3n", "lattice_lengths_A": [5.254, 5.254, 5.254], "face": "(110)", "cells_in_the_ending": 1, "outer_planes_before_relaxing": "Nb₂, Nb₂ at 0.9 Å, Nb₂ at 1.9 Å, Te₂ at 2.8 Å", "on_the_relaxed_bare_face": "each element's outermost atom lies at a depth of 0.0 Å for Nb and 2.8 Å for Te", "note": "The lattice lengths are the unstrained crystal's, and the bare levels the strained film's.", "bare_work_function_eV": 3.69}, "fit": "3 cells of Nb₃Te(110) on 2 of CuInTe₂(110), with [1-11] along [1-10], in 108.9 Å² and 184 atoms; the film is strained by −3.5% and −3.6% in the plane and +2.8% along its normal", "values": {"electron_barrier_eV": 0.51, "hole_barrier_eV": 0.33, "work_of_separation_J_per_m2": 2.64, "shortest_distance_across_A": 2.68, "interface_dipole_eV": -0.98}, "standard_errors": {}, "definitions": {"electron_barrier_eV": "The substrate's conduction edge less the Fermi level.", "hole_barrier_eV": "The Fermi level less the substrate's valence edge.", "work_of_separation_J_per_m2": "The energy to part the interface into two relaxed slabs, with the film still strained.", "shortest_distance_across_A": "The shortest distance between an atom of the substrate and one of the film.", "interface_dipole_eV": "How far joining raises the film's levels against the substrate's, from where a common vacuum level puts them."}, "search": ["the learned potential PET-MAD, with D3's dispersion, relaxed 64 placings of 3 pairs of endings, and has a work of separation of 2.83 J/m² for this one", "CuInTe₂ ends, before relaxing and in one cell of its face, in CuInTe, Te at 0.3 Å, CuInTe at 2.3 Å, Te at 2.5 Å", "Nb₃Te ends, before relaxing and in one cell of its face, in Nb₂, Nb₂ at 0.9 Å, Nb₂ at 1.9 Å, Te₂ at 2.8 Å"], "other_endings": ["in the same DFT with Nb₃Te ending in Te, Nb₂ at 0.9 Å, Nb₂ at 1.9 Å, Nb₂ at 2.8 Å (the cut goes through a plane of Te₂, and leaves it partly filled, with Te), which ranks 1.22 J/m² behind: electron barrier 0.66 eV, hole barrier 0.17 eV, dipole −0.87 eV and work of separation 1.45 J/m², with a bare work function of 3.96 eV for Nb₃Te and Te–Cu nearest across (its joined cell's furthest atom, of Te, moved 2.47 Å; less sure, for charge in r²SCAN's own bands, a rearranged joined cell and the start of a reaction or of mixing)"], "bonding": "shortest distance across 2.68 Å (Nb–Cu, the film's atom first); contacts within 1.17 times their covalent radii and 0.7 Å of both atoms' shortest: Nb–Cu 11.0 per nm² at 2.68–3.09 Å, Nb–In 9.2 per nm² at 2.72–3.32 Å, Nb–Te 15.6 per nm² at 2.74–3.18 Å", "structure": {"cell_A": [[5.073, 7.167, 0.0], [-10.127, 7.167, 0.0], [0.0, 0.0, 51.2]], "symbols": "Te Cu In Te Te Cu In Te Te Cu In Te Te Cu In Te Te Cu In Te Te Cu In Te Te Cu In Te Te Cu In Te Te Cu In Te Te Cu In Te Te Cu In Te Te Cu In Te Te Cu In Te Te Cu In Te Te Cu In Te Te Cu In Te Te Cu In Te Te Cu In Te Te Cu In Te Te Cu In Te Te Cu In Te Te Cu In Te Te Te Nb Nb Nb Nb Nb Nb Te Te Nb Nb Nb Nb Nb Nb Te Te Nb Nb Nb Nb Nb Nb Te Te Nb Nb Nb Nb Nb Nb Te Te Nb Nb Nb Nb Nb Nb Te Te Nb Nb Nb Nb Nb Nb Te Te Nb Nb Nb Nb Nb Nb Te Te Nb Nb Nb Nb Nb Nb Te Te Nb Nb Nb Nb Nb Nb Te Te Nb Nb Nb Nb Nb Nb Te Te Nb Nb Nb Nb Nb Nb Te Te Nb Nb Nb Nb Nb Nb", "substrate_atoms": 88, "positions_from_the_learned_potential_A": [[-0.02, 2.8, 6.8], [2.16, 3.86, 7.61], [-3.05, 7.35, 7.62], [2.29, 6.18, 6.69], [-6.37, 9.68, 9.02], [-6.12, 7.07, 8.96], [-3.8, 10.81, 9.15], [-1.06, 6.42, 9.32], [2.63, 6.36, 11.17], [-2.52, 7.16, 11.31], [-7.59, 10.72, 11.32], [-0.08, 2.56, 11.47], [-1.35, 6.15, 13.37], [-3.79, 10.75, 13.52], [-6.33, 7.17, 13.52], [-6.24, 9.98, 13.67], [0.09, 2.81, 15.56], [2.54, 3.58, 15.71], [-2.53, 7.17, 15.71], [2.45, 6.15, 15.86], [-6.41, 9.73, 17.76], [-6.33, 7.17, 17.91], [-3.79, 10.75, 17.91], [-1.17, 6.39, 18.06], [2.63, 6.39, 19.95], [-2.53, 7.17, 20.1], [2.54, 3.58, 20.1], [-0.08, 2.56, 20.25], [-1.35, 6.15, 22.15], [-3.79, 10.75, 22.3], [-6.33, 7.17, 22.3], [-6.24, 9.98, 22.45], [0.08, 2.56, 24.48], [2.43, 3.51, 24.44], [-2.33, 7.14, 24.74], [2.32, 6.07, 24.64], [-6.29, 10.1, 26.56], [-6.3, 7.58, 26.63], [-4.01, 11.53, 25.69], [-1.21, 5.91, 27.29], [2.3, 7.46, 28.61], [-0.53, 1.06, 29.4], [-4.62, 10.49, 29.04], [1.75, 4.22, 29.33], [-2.54, 9.96, 6.8], [-5.44, 3.86, 7.61], [4.55, 7.35, 7.62], [-5.31, 6.18, 6.69], [1.23, 9.68, 9.02], [1.48, 7.07, 8.96], [-1.27, 3.65, 9.15], [-8.66, 6.42, 9.32], [-4.97, 6.36, 11.17], [-5.05, 14.33, 11.31], [0.01, 10.72, 11.32], [-2.61, 9.73, 11.47], [-3.88, 13.32, 13.37], [-1.26, 3.58, 13.52], [1.27, 7.17, 13.52], [-3.71, 2.81, 13.67], [-2.44, 9.98, 15.56], [0.01, 10.75, 15.71], [5.07, 7.17, 15.71], [-5.15, 6.15, 15.86], [1.19, 9.73, 17.76], [1.27, 7.17, 17.91], [-1.26, 3.58, 17.91], [-8.77, 6.39, 18.06], [-4.97, 6.39, 19.95], [5.07, 7.17, 20.1], [0.01, 10.75, 20.1], [-2.61, 9.73, 20.25], [-3.88, 13.32, 22.15], [-1.26, 3.58, 22.3], [1.27, 7.17, 22.3], [-3.71, 2.81, 22.45], [-2.3, 9.93, 24.13], [-5.09, 3.82, 24.37], [-5.0, 14.05, 24.71], [-5.15, 6.32, 24.73], [1.37, 9.77, 26.11], [0.83, 7.27, 26.38], [-0.88, 2.89, 27.18], [-8.66, 7.13, 27.89], [-4.85, 7.12, 28.77], [-2.63, 5.67, 29.47], [-4.03, 3.3, 28.75], [-2.02, 9.97, 27.87], [-0.74, 0.87, 44.51], [1.7, 4.42, 44.51], [-5.77, 12.53, 43.46], [-6.77, 9.49, 43.46], [0.48, 2.65, 42.5], [-0.37, 5.03, 42.5], [2.6, 4.74, 41.67], [-5.02, 10.11, 41.67], [-7.53, 9.22, 40.65], [-1.64, 3.24, 40.65], [0.91, 4.14, 39.7], [0.04, 1.15, 39.7], [-6.27, 11.01, 38.77], [3.01, 6.23, 38.77], [-0.8, 3.54, 37.83], [-8.38, 8.92, 37.83], [-0.79, 0.85, 36.86], [1.74, 4.44, 36.86], [-5.84, 12.5, 35.89], [-6.7, 9.51, 35.89], [0.47, 2.65, 34.97], [-0.35, 5.05, 34.96], [2.56, 4.74, 34.02], [-4.99, 10.11, 34.02], [-7.56, 9.21, 33.08], [-1.6, 3.26, 33.08], [0.86, 4.13, 32.04], [0.09, 1.18, 32.02], [-6.29, 11.0, 31.29], [3.05, 6.24, 31.13], [-1.0, 3.61, 30.15], [-8.12, 8.73, 30.23], [-2.43, 5.65, 44.51], [0.01, 9.2, 44.51], [-2.4, 2.97, 43.46], [1.67, 7.1, 43.46], [-1.21, 7.42, 42.5], [-2.05, 9.81, 42.5], [0.92, 9.52, 41.67], [3.42, 7.72, 41.67], [0.91, 6.83, 40.65], [-3.33, 8.02, 40.65], [-0.78, 8.92, 39.7], [-1.64, 5.93, 39.7], [2.17, 8.62, 38.77], [-3.75, 3.84, 38.77], [-2.48, 8.32, 37.83], [0.06, 6.53, 37.83], [-2.48, 5.63, 36.86], [0.06, 9.21, 36.86], [-2.47, 2.95, 35.89], [1.74, 7.12, 35.89], [-1.2, 7.42, 34.96], [-2.06, 9.8, 34.97], [0.89, 9.5, 34.02], [3.44, 7.73, 34.0], [0.9, 6.83, 32.98], [-3.28, 8.03, 33.05], [-0.79, 8.92, 31.96], [-1.62, 5.95, 32.0], [2.21, 8.67, 31.17], [-3.75, 3.86, 31.37], [-2.6, 8.37, 30.14], [0.02, 6.57, 30.04], [-4.11, 10.43, 44.51], [-6.75, 6.81, 44.51], [-4.09, 7.75, 43.46], [-5.08, 4.71, 43.46], [-2.89, 12.2, 42.5], [-8.81, 7.42, 42.5], [-5.84, 7.13, 41.67], [-3.34, 5.33, 41.67], [-5.85, 4.44, 40.65], [-5.01, 12.8, 40.65], [-7.53, 6.53, 39.7], [-3.33, 10.7, 39.7], [-4.59, 6.23, 38.77], [-5.43, 8.62, 38.77], [-4.17, 13.09, 37.83], [-1.62, 11.31, 37.83], [-4.16, 10.41, 36.86], [-6.7, 6.83, 36.86], [-4.16, 7.73, 35.89], [-5.02, 4.73, 35.89], [-2.9, 12.2, 34.98], [-8.81, 7.42, 34.97], [-5.86, 7.12, 34.04], [-3.29, 5.34, 34.05], [-5.9, 4.41, 33.11], [-5.01, 12.81, 33.08], [-7.57, 6.51, 32.09], [-3.3, 10.71, 32.02], [-4.62, 6.2, 31.33], [-5.43, 8.6, 31.25], [-4.27, 13.09, 30.3], [-1.51, 11.35, 30.25]], "relaxed_positions_A": [[-0.02, 2.8, 6.8], [2.16, 3.86, 7.61], [-3.05, 7.35, 7.62], [2.29, 6.18, 6.69], [-6.37, 9.68, 9.02], [-6.12, 7.07, 8.96], [-3.8, 10.81, 9.15], [-1.06, 6.42, 9.32], [2.63, 6.36, 11.17], [-2.52, 7.16, 11.31], [-7.59, 10.72, 11.32], [-0.08, 2.56, 11.47], [-1.35, 6.15, 13.37], [-3.79, 10.75, 13.52], [-6.33, 7.17, 13.52], [-6.24, 9.98, 13.67], [0.09, 2.81, 15.56], [2.54, 3.58, 15.71], [-2.53, 7.17, 15.71], [2.45, 6.15, 15.86], [-6.41, 9.73, 17.76], [-6.33, 7.17, 17.91], [-3.79, 10.75, 17.91], [-1.17, 6.39, 18.06], [2.63, 6.39, 19.95], [-2.53, 7.17, 20.1], [2.54, 3.58, 20.1], [-0.08, 2.56, 20.25], [-1.35, 6.15, 22.15], [-3.79, 10.75, 22.3], [-6.33, 7.17, 22.3], [-6.24, 9.98, 22.45], [0.09, 2.58, 24.48], [2.43, 3.55, 24.42], [-2.42, 7.14, 24.69], [2.32, 6.09, 24.67], [-6.29, 10.09, 26.58], [-6.29, 7.56, 26.68], [-4.07, 11.51, 25.58], [-1.26, 5.98, 27.21], [2.3, 7.41, 28.65], [-0.54, 1.08, 29.38], [-4.68, 10.5, 29.05], [1.7, 4.19, 29.36], [-2.54, 9.96, 6.8], [-5.44, 3.86, 7.61], [4.55, 7.35, 7.62], [-5.31, 6.18, 6.69], [1.23, 9.68, 9.02], [1.48, 7.07, 8.96], [-1.27, 3.65, 9.15], [-8.66, 6.42, 9.32], [-4.97, 6.36, 11.17], [-5.05, 14.33, 11.31], [0.01, 10.72, 11.32], [-2.61, 9.73, 11.47], [-3.88, 13.32, 13.37], [-1.26, 3.58, 13.52], [1.27, 7.17, 13.52], [-3.71, 2.81, 13.67], [-2.44, 9.98, 15.56], [0.01, 10.75, 15.71], [5.07, 7.17, 15.71], [-5.15, 6.15, 15.86], [1.19, 9.73, 17.76], [1.27, 7.17, 17.91], [-1.26, 3.58, 17.91], [-8.77, 6.39, 18.06], [-4.97, 6.39, 19.95], [5.07, 7.17, 20.1], [0.01, 10.75, 20.1], [-2.61, 9.73, 20.25], [-3.88, 13.32, 22.15], [-1.26, 3.58, 22.3], [1.27, 7.17, 22.3], [-3.71, 2.81, 22.45], [-2.28, 9.92, 24.12], [-5.07, 3.81, 24.36], [-5.0, 14.07, 24.69], [-5.19, 6.29, 24.74], [1.35, 9.77, 26.14], [0.84, 7.27, 26.43], [-0.9, 2.93, 27.17], [-8.64, 7.13, 27.91], [-4.82, 7.16, 28.81], [-2.61, 5.71, 29.48], [-4.01, 3.39, 28.74], [-2.07, 10.02, 27.86], [-0.74, 0.87, 44.58], [1.7, 4.42, 44.58], [-5.77, 12.53, 43.53], [-6.76, 9.49, 43.53], [0.48, 2.65, 42.57], [-0.36, 5.03, 42.57], [2.61, 4.74, 41.74], [-5.01, 10.11, 41.74], [-7.53, 9.22, 40.72], [-1.63, 3.24, 40.72], [0.92, 4.14, 39.77], [0.05, 1.15, 39.77], [-6.27, 11.01, 38.84], [3.02, 6.23, 38.84], [-0.79, 3.54, 37.9], [-8.37, 8.92, 37.9], [-0.79, 0.85, 36.93], [1.75, 4.44, 36.93], [-5.83, 12.5, 35.96], [-6.7, 9.51, 35.96], [0.48, 2.65, 35.03], [-0.36, 5.05, 35.02], [2.56, 4.74, 34.07], [-4.97, 10.12, 34.08], [-7.56, 9.21, 33.12], [-1.61, 3.24, 33.12], [0.85, 4.13, 32.06], [0.08, 1.18, 32.03], [-6.31, 11.0, 31.34], [3.05, 6.23, 31.18], [-1.01, 3.6, 30.15], [-8.1, 8.69, 30.21], [-2.42, 5.65, 44.58], [0.02, 9.2, 44.58], [-2.4, 2.97, 43.53], [1.68, 7.1, 43.53], [-1.2, 7.42, 42.57], [-2.04, 9.81, 42.57], [0.93, 9.52, 41.74], [3.43, 7.72, 41.74], [0.92, 6.83, 40.72], [-3.32, 8.02, 40.72], [-0.77, 8.92, 39.77], [-1.63, 5.93, 39.77], [2.18, 8.62, 38.84], [-3.74, 3.84, 38.84], [-2.48, 8.32, 37.9], [0.07, 6.53, 37.9], [-2.47, 5.63, 36.93], [0.07, 9.21, 36.93], [-2.46, 2.95, 35.96], [1.75, 7.12, 35.96], [-1.2, 7.42, 35.0], [-2.05, 9.8, 35.02], [0.88, 9.48, 34.08], [3.46, 7.73, 34.06], [0.91, 6.82, 33.03], [-3.28, 8.03, 33.06], [-0.78, 8.9, 32.0], [-1.61, 5.93, 32.02], [2.19, 8.65, 31.2], [-3.74, 3.84, 31.41], [-2.58, 8.38, 30.12], [0.01, 6.57, 30.07], [-4.1, 10.43, 44.58], [-6.74, 6.81, 44.58], [-4.08, 7.75, 43.53], [-5.08, 4.71, 43.53], [-2.89, 12.2, 42.57], [-8.8, 7.42, 42.57], [-5.83, 7.13, 41.74], [-3.33, 5.33, 41.74], [-5.84, 4.44, 40.72], [-5.0, 12.8, 40.72], [-7.53, 6.53, 39.77], [-3.32, 10.7, 39.77], [-4.58, 6.23, 38.84], [-5.42, 8.62, 38.84], [-4.16, 13.09, 37.9], [-1.61, 11.31, 37.9], [-4.16, 10.41, 36.93], [-6.69, 6.83, 36.93], [-4.15, 7.73, 35.96], [-5.01, 4.73, 35.96], [-2.89, 12.2, 35.02], [-8.81, 7.42, 35.02], [-5.86, 7.11, 34.09], [-3.29, 5.35, 34.09], [-5.89, 4.41, 33.14], [-5.01, 12.81, 33.12], [-7.57, 6.52, 32.11], [-3.31, 10.72, 32.02], [-4.61, 6.18, 31.36], [-5.43, 8.61, 31.32], [-4.28, 13.11, 30.34], [-1.49, 11.26, 30.29]], "largest_force_eV_per_A": 0.048}, "notes_on_the_results": {"warnings": ["The joined cell has rearranged, moving an atom of In in CuInTe₂ by 2.9 Å, and another search could end elsewhere.", "The crystals have begun to react or mix, and the values include that. These atoms have lost at least half of their shortest bonds to their own crystal, and are bonded to the other: 2 Te of CuInTe₂ (from In to Nb)."]}, "run_times": ["structure search with the learned potential PET-MAD and D3 (184 atoms): 490 s on 16 vCPUs (AMD EPYC).", "r²SCAN+rVV10 potentials and edges of a bulk crystal in our DFT code (8 atoms): 7 s on 16 vCPUs (AMD EPYC).", "HSE06 band edges of a bulk crystal in our DFT code (8 atoms): 14 s on 16 vCPUs (AMD EPYC).", "r²SCAN+rVV10 relaxation of a slab in our DFT code, 5 runs (88 to 184 atoms): 115 to 1,090 s each on 16 vCPUs (AMD EPYC, Intel Xeon).", "r²SCAN+rVV10 single point of a slab in our DFT code, 2 runs (184 atoms): 711 to 804 s each on 60 vCPUs (Intel Xeon).", "r²SCAN+rVV10 single point of a slab in our DFT code, 3 runs (88 to 96 atoms): 159 to 221 s each on 16 vCPUs (AMD EPYC)."]}